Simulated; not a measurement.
{"formula": "TlAt5", "space_group": "Cm", "property": "Bader charges", "method": {"name": "r²SCAN+rVV10, with Bader's analysis of the density", "program": "our DFT code", "known_error": "In our tests on over 100 crystals, our DFT code's and VASP's mean charges of an element differed by 0.01 e in the median, and by about 0.3 e at most, in perchlorates, where our DFT code's match a calculation with all the electrons."}, "notes": ["Sites are numbered by element in the order of the structure's list, and are given only where an element's atoms differ by 0.05 e or more.", "A Bader charge is not an oxidation state: in a salt it's usually smaller, and in an alloy it also counts how the atoms share the space.", "Our own script averages the atoms' charges, and gives any maximum of the density on a bond between two like atoms of a non-metal or metalloid to those atoms.", "The values leave out spin–orbit coupling.", "The remaining notes are on the crystal's structure and ground state.", "Nearly all the compounds of At from which the hull is built are copies of like elements' compounds, so a missing competing phase is likelier than usual.", "Spin–orbit coupling, left out unless a result names it, is strong in At. In our r²SCAN tests it raised four astatides' formation energies by 0.2 eV per At atom, lowered KAtF₄'s by as much, and narrowed the astatides' gaps by up to 0.9 eV.", "The ground state's two gaps alone don't show whether spin–orbit coupling has inverted the bands.", "The gap in r²SCAN+rVV10 is typically 20 to 30% too narrow, by our tests.", "With spin–orbit coupling a gap in r²SCAN+rVV10 is usually too narrow, unless the bands are inverted, so it needn't be nearer the real one than the gap without."], "caution": "The crystal's structure or ground state is in some doubt; see the notes after the results.", "structure": {"cell": {"a": 11.872, "b": 4.706, "c": 11.039, "beta": 112.37}, "sites": [["Tl", "2a", 0, 0, 0], ["At", "2a", 0.1202, 0, 0.5283], ["At", "2a", 0.2504, 0, 0.3281], ["At", "2a", 0.3918, 0, 0.7222], ["At", "2a", 0.4254, 0, 0.1869], ["At", "2a", 0.6642, 0, 0.9021]], "relaxed_in": "r²SCAN+rVV10", "starting_structure": "a guess, made by putting other elements into another crystal's structure, with its cell estimated from like compounds, by learned potentials and a fit to DFT's volumes"}, "values": {"mean_charges_e": {"Tl": 0.52, "At": -0.1}, "charges_of_unlike_sites_e": {"At1": -0.07, "At2": 0.03, "At3": 0.02, "At4": -0.25, "At5": -0.25}, "mean_basin_volumes_Å3": {"Tl": 31.5, "At": 50.5}}, "ground_state": {"method": "r²SCAN+rVV10", "program": "our DFT code", "energy_above_hull_meV_per_atom": 55, "magnetic_order": "none"}, "notes_on_the_results": {"notes": ["The remaining notes are on the crystal's structure and ground state.", "The crystal's relaxation moved far from the starting structure."]}, "run_times": {"this_property": ["Our DFT code, r²SCAN+rVV10 single point with Bader charges (6 atoms, 128 k-points): 28 s on 4 vCPUs (AMD EPYC)."]}}